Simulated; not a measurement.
{"step": "C–H → H in one of that atom's back bonds", "site": "a dangling bond on C, backed by three Si (a C adatom over a second-layer C)", "place": "0.5 Å into the amorphous SiO₂ from interface 1, the Si face, (0001), of 4H-SiC under SiO₂", "stack": "SiO₂ on the polar faces of 4H-SiC", "series": ["H that leaves one passivated site, to end in a back bond (at H182, a dangling bond on C, backed by three Si (a C adatom over a second-layer C)) in a stack of SiO₂ on the polar faces of 4H-SiC, by the charge", "the step X–H → H in one of that atom's back bonds (X is the site's own atom), at the dangling bonds in a stack of SiO₂ on the polar faces of 4H-SiC"], "model": "The clean cell has 282 atoms and is 11.1 × 11.1 Å in the plane. It repeats 15 Å of 4H-SiC and 11 Å of amorphous SiO₂, with no vacuum. In the plane the 4H-SiC has r²SCAN's lattice constant (a = 3.078 Å). The film is one small, fully bonded network of about 2.2 g/cm³, which stands in for the glass. Interface 1 has 11 Si–O bonds to the film, with one C adatom on three Si. Interface 2 has eight C–Si and three C–O bonds to the film. The cell is one of 48 networks that were annealed by switching bonds under a model of springs, with eight H atoms on chosen sorts of site. The learned potential PET-MAD relaxed the lowest, and r²SCAN chose among eight for a low energy, a clean gap, a small field in the channel and a usual density. The cell was aged until 47 anneals and pushes with PET-MAD proposed nothing that r²SCAN put 0.01 eV lower. r²SCAN then relaxed its atoms and its period. A real interface has many local structures, and this is only one.", "method": "Plane-wave PAW DFT, with waves that fade out about a cutoff of 510 eV and end at 561, the one k-point (¼, ¼, ¼) and 0.01 eV of Gaussian smearing. A model of springs sketched routes for this step, with its possible partners and the sides from which they meet. PET-MAD and another learned potential followed those, and proposed 3 routes. The meta-GGA r²SCAN took a single point at each one's top, and relaxed the ends of each, with all atoms free in a fixed lattice.", "no_result": "No barrier could be calculated, as no route that was tried had both two stable ends and a converged band.", "each_route_in_r²SCAN": ["Both its ends relaxed to the same bonds.", "Both its ends relaxed to the same bonds.", "Both its ends relaxed to the same bonds."], "what_one_route's_ends_relaxed_to_in_r²SCAN": {"start": [{"atom": "H283", "bonds_angstrom": {"C181": 1.087}}, {"atom": "C181", "bonds_angstrom": {"H283": 1.087, "Si178": 2.003, "Si176": 2.015, "Si175": 2.019}, "bond_angles_degrees": [82.1, 82.5, 82.6, 129.8, 130.7, 130.8]}, {"atom": "Si175", "bonds_angstrom": {"C160": 1.843, "C159": 1.937, "C157": 1.939, "C181": 2.019}, "bond_angles_degrees": [73.9, 103.9, 108.5, 108.9, 126.2, 126.8]}], "end": [{"atom": "H283", "bonds_angstrom": {"C181": 1.091}}, {"atom": "C181", "bonds_angstrom": {"H283": 1.091, "C160": 1.756, "Si176": 1.833, "Si178": 1.847}, "bond_angles_degrees": [63.2, 64.1, 105.4, 107.2, 119.3, 120.4]}, {"atom": "Si175", "bonds_angstrom": {"C159": 1.934, "C157": 1.967, "C160": 2.011}, "bond_angles_degrees": [99.2, 101.2, 108.2]}]}, "run_times": ["r²SCAN relaxation (282 atoms): 48 s on 16 vCPUs (AMD EPYC).", "r²SCAN single point with a search for lower states in the DFT code (282 atoms): 100 s on 16 vCPUs (AMD EPYC).", "sketches of the reaction's routes from a model of springs: 5 s on 2 vCPUs (AMD EPYC).", "searches for saddles and their ends with a learned potential, and not DFT (282 atoms): 24 s on one shared H100.", "search of the reaction's routes with the learned potential PET-MAD (282 atoms): 1,052 s on 16 vCPUs (AMD EPYC).", "r²SCAN single point, 3 runs (282 atoms): 45 to 54 s each on 16 vCPUs (AMD EPYC, Intel Xeon).", "r²SCAN relaxation of a reaction's end in the DFT code, 5 runs (282 atoms): 76 to 226 s each on 16 vCPUs (Intel Xeon)."]}